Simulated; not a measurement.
{"formula": "Ac2MnO2Se2", "space_group": "P-4m2", "property": "magnetic ground state among collinear orders", "method": {"name": "r²SCAN", "program": "dft", "known_error": "On insulators without a U in our tests, it told rightly whether a magnet has a net moment or is an antiferromagnet in 124 of 135, missed measured ordered moments by 0.4 μB on average, and gave an order to 9 of 22 that really have none."}, "notes": ["The moments are spins alone, and a site's is that within a sphere whose radius is about 0.4 of its atom's shortest bond.", "The values with spin–orbit coupling rest on a further run, with no atom moved and the spins started along c. All the others leave it out.", "With spin–orbit coupling a gap in r²SCAN is usually too narrow, so it needn't be nearer the real one than the gap without."], "caution": "Some of these results are doubtful; see the notes after them.", "values": {"magnetic_order": "antiferromagnetic", "kind_of_order_is_decided_in_this_method": true, "net_moment_μB_per_formula_unit": 0.0, "site_moments_μB": {"Mn": [4.24, -4.24]}, "with_spin_orbit": {"sizes_of_spin_moments_μB": {"Mn": 4.23}}, "without_it_on_the_same_k_points": {"sizes_of_spin_moments_μB": {"Mn": 4.24}}, "list_of_orders": [{"order": "the ground state's order (spins opposed in all of the Mn–Mn pairs at 4.17 Å and all at 9.28 Å)", "energy_meV_per_magnetic_atom": -88}, {"order": "spins opposed in all of the Mn–Mn pairs at 4.17 Å and none at 9.28 Å", "energy_meV_per_magnetic_atom": -88}, {"order": "spins opposed in half of the Mn–Mn pairs at 4.17 Å and none at 9.28 Å", "energy_meV_per_magnetic_atom": -45}, {"order": "spins opposed in half of the Mn–Mn pairs at 4.17 Å and all at 9.28 Å", "energy_meV_per_magnetic_atom": -44}, {"order": "parallel spins", "energy_meV_per_magnetic_atom": 0}]}, "structure": {"cell": {"a": 4.169, "c": 9.233}, "sites": [["Mn", "1a", 0, 0, 0], ["Ac", "2g", 0, 0.5, 0.3588], ["O", "1c", 0.5, 0.5, 0.5], ["O", "1d", 0, 0, 0.5], ["Se", "2g", 0, 0.5, 0.8388]], "relaxed_in": "r²SCAN", "starting_structure": "a guess, made by putting other elements into another crystal's structure, and relaxing or resizing it with learned potentials"}, "ground_state": {"method": "r²SCAN", "program": "dft", "energy_above_hull_meV_per_atom": 0}, "notes_on_the_results": {"notes": ["By their coarse meshes of k-points, the list's energies can be several meV off.", "Learned potentials relaxed some other structures of this formula and put them higher, and DFT didn't calculate them, so one may still be lower.", "Spins are opposed in all of the Mn–Mn pairs at 4.17 Å and in none at 5.90 Å. The spins form alternating (111) layers, 2.8 Å apart.", "This is the lowest state found from six collinear starts. The list's distances and energies, per Mn, are from rougher runs with fewer k-points, on the structure relaxed from parallel spins. With the two compared states relaxed and with the full k-points, this state lies 92 meV per Mn below parallel spins. The list leaves out further states, from −0.3 up.", "Without a U, the gap in r²SCAN of a compound with moments on an open d shell can be several times too narrow."]}}